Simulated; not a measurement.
{"property": "local vibrational modes of a defect", "host": "Hf₀.₅Zr₀.₅O₂ in hafnia's polar orthorhombic form, with Hf and Zr in alternate (001) planes", "formula": "HfZrO4", "defect": "Si on a site of Hf paired with a vacancy of O", "symbol": "Si_Hf–v_O", "charge": "0", "space_group_of_the_host": "Pc", "series": ["Local modes of Si on a site of Hf paired with another defect, in Hf₀.₅Zr₀.₅O₂ in hafnia's polar orthorhombic form, with Hf and Zr in alternate (001) planes", "Local modes of Si_Hf–v_O in Hf₀.₅Zr₀.₅O₂ in hafnia's polar orthorhombic form, with Hf and Zr in alternate (001) planes, by charge", "Local modes of Si_Hf–v_O(0) across hosts"], "method": "Every value is calculated by DFT, and not measured, in the plane-wave PAW program VASP 6.6.1, and is in the meta-GGA r²SCAN unless it's under another method's name. The cell has 96 sites, on the lattice of r²SCAN in our DFT code, with one mean-value k-point, a cutoff of 500 eV and the PAW files Hf_sv_GW, O_GW_new, Si and Zr_sv_GW. Each run began with a rough one in PBEsol. The form and spin that it starts from were the lowest at this charge in HSE06, in a search of many sites, shapes and spins in our DFT code, on an earlier build, in which this charge is stable for some Fermi levels. That leaves out states whose carrier spreads into the host's bands. Such a search misses a lower form in about 4% of cases. r²SCAN relaxed that start, and moved the light atom (Si#1) by ±0.02 Å along three axes. The other force constants began as the perfect supercell's in r²SCAN, with guessed springs for new bonds. Those that a local mode needs were then calculated, by further moves along it, until at least 95% of it lay along calculated moves. That analysis is by our own code. To compare methods, the screened hybrid HSE06 and the GGAs PBEsol and RPBE were each set to relax the defect in that cell, and to move one light atom there along its stiffest axis. All keep that one lattice. Each method's own would change its values. There is no dispersion term, spin–orbit coupling, temperature or zero-point expansion of the lattice.", "lab_check": "For modes of heavier atoms, r²SCAN passed a check against 45 measured lines in semiconductors, with none in an oxide. It found no mode for one. Its harmonic values of the rest were 2.0% off on average and 9% at worst, and its changes between defects in one host were 8% off, with the right sign in 269 of the 270 that were over 3%. HSE06 was about 2% off, and PBEsol and RPBE 3 to 4% too low. Over both H and heavier atoms, 45 isotope shifts were 4.6% off. Most of the measured lines were read in abstracts, reviews and tables, and no mode in a gap of the host's bands was among them.", "known_error": "In 95 defects in oxides, nitrides and other crystals with wide gaps, a cell of about twice this size changed local modes by 0.5% on average and 2.6% at most, but for one that relaxed otherwise. A 2×2×2 k-mesh changed those of about 120 defects by 0.2% on average and 3% at most. Harder PAW files at 950 eV changed 115 defects' modes by 0.5% on average and 7% at most. Moving every atom changed three defects' by at most 0.2%. A mode near a band's edge can count as local in one cell and not in another, and one can be missed if it's weakly localised, above all in a gap, or if it lies mostly on a displaced neighbour. Under 1,000 cm⁻¹ HSE06's values, which come from its forces, are now and then rough. ", "definitions": "A local mode here lies outside the perfect crystal's phonon bands (over 1% above their top, or in a gap and 2.5% clear of them), and has at least 30% of its kinetic energy on the light atoms and their neighbours. The defect's other atoms may have modes of their own, which are given apart, and only where they were calculated and lie over 2% above the bands. The point group is that of the atoms within about 3 Å of the defect, to 0.05 Å. Modes that it makes degenerate are given as one, at their mean, since the cell's shape and its k-points can split them, and can lower the point group too. Wavenumbers are harmonic unless they're called anharmonic, and are for each element's commonest isotope. Whether a mode shows in infrared absorption or Raman scattering isn't calculated. A light atom's force constants and own wavenumbers are with every other atom held, along its three principal axes, and aren't lines of a spectrum. Its quartiles are those of the wavenumbers among which its kinetic energy along that axis is shared once all atoms move. Inside the host's bands these are rough, since they rest mostly on the perfect crystal's force constants, and are no sharp lines. A small v is a vacancy.", "notes": ["In the search r²SCAN preferred a somewhat different structure, so in r²SCAN this one may be metastable."], "structure_in_r²SCAN": {"shape": "One Si lies between the sites, with 3 O at 1.69 to 1.84 Å and 1 Hf at 2.93 Å. A 3-fold site of O is empty, 1.70 Å from the Si. A 7-fold site of Hf is empty, 1.22 Å from the Si. The two empty sites are 2.04 Å apart.", "point_group": "C1", "atoms_Å": {"Si#1": "0.000 0.000 0.000", "O#2": "1.205 0.332 1.143", "O#3": "-0.608 -1.504 0.541", "O#4": "-1.215 0.897 1.044", "Hf#5": "-1.961 2.073 -0.642"}, "largest_force_left_eV/Å": 0.006}, "electrons_in_r²SCAN": {"net_spin_μB": 0, "least_gap_within_one_spin_at_the_k_point_eV": 3.04, "energies_of_other_net_spins_above_it_unrelaxed_eV": {"2 μB": 2.65}}, "top_of_the_host's_phonon_bands_in_r²SCAN": "784 cm⁻¹, from the force constants of a perfect cell of 144 sites. Those lack the long-range field of the longest longitudinal optical waves, which may lie higher, or in a gap. Without that field a gap among the optical bands can also close, and a mode in it then isn't listed.", "local_modes": "In r²SCAN none was found about Si#1, whose motion is shared among the host's own modes, or only weakly localised.", "light_atoms_in_r²SCAN": [{"atom": "Si#1", "neighbours_Å": {"O#2": 1.694, "O#3": 1.71, "O#4": 1.836, "Hf#5": 2.925}, "principal_axes": [{"axis": "0.69 0.67 0.29", "force_constant_eV/Å²": 26.9, "own_wavenumber_cm⁻¹": 512, "quartiles_cm⁻¹": [320, 380, 700]}, {"axis": "-0.20 0.56 -0.81", "force_constant_eV/Å²": 24.5, "own_wavenumber_cm⁻¹": 488, "quartiles_cm⁻¹": [290, 400, 570]}, {"axis": "0.70 -0.50 -0.51", "force_constant_eV/Å²": 11.6, "own_wavenumber_cm⁻¹": 336, "quartiles_cm⁻¹": [180, 280, 430]}]}], "own_wavenumber_of_Si#1_along_its_stiffest_axis": {"by_method_cm⁻¹": {"r²SCAN": 512, "HSE06": 516, "PBEsol": 481, "RPBE": 482}, "methods'_range_as_%_of_their_mean": 7.1}, "bonds_by_method_Å": {"mean from Si#1 to O#2 and O#3": {"r²SCAN": 1.702, "HSE06": 1.7, "PBEsol": 1.721, "RPBE": 1.719}}, "host_crystal": {"primitive_cell_Å": ["0.0000 5.0511 0.0000", "-0.0077 0.0000 5.0781", "5.2654 0.0000 -0.0080"], "supercell_matrices": {"96 sites": [[0, 0, 2], [1, 2, 0], [-2, 0, 1]]}}, "run_times": ["r²SCAN relaxation, force constants and local modes, in VASP, in the small cell (95 atoms): 6,680 s on 16 vCPUs (AMD EPYC).", "HSE06 relaxation and displacements, in VASP, in the small cell (95 atoms): 5,383 s on 32 vCPUs (Intel Xeon).", "PBEsol relaxation and displacements, in VASP, in the small cell (95 atoms): 988 s on 16 vCPUs (Intel Xeon).", "RPBE relaxation and displacements, in VASP, in the small cell (95 atoms): 1,115 s on 16 vCPUs (AMD EPYC).", "r²SCAN single point at another spin, in VASP, in the small cell (95 atoms): 817 s on 16 vCPUs (AMD EPYC)."]}